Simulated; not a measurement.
{"material": "Im-3m W(111) on R-3m SnSb₂Te₄(0001)", "family": "metals on semiconductors and insulators", "design": {"substrate": "SnSb2Te4", "film": "W", "fit": 1}, "method": "One abrupt interface between two stoichiometric slabs in vacuum, at 0 K, with the film strained to the substrate. Indices are on the axes of each space group's standard setting. Each crystal was relaxed beforehand in r²SCAN+rVV10 in VASP. The learned potential PET-MAD ranked its faces and endings, and with D3 chose the arrangement, and but for magnetic metals and some other magnets set the film's thinning and inner displacements and each slab's far face, which DFT holds as they are. r²SCAN+rVV10 in our DFT code (PAW, 480 eV, dipole correction) relaxed up to 6 Å on each side of the interface, and the same atoms of each slab alone, for up to three pairs of endings. The values are those of the pair with the highest work of separation less the cost of its two cuts, which is the potential's less what the bare slabs gain in DFT. Band edges are those of the unstrained bulk crystals in HSE06, plus any spin–orbit shift from r²SCAN in VASP, lined up by the atoms' potentials in each slab's middle, and followed to the interface along any field there.", "check_against_measurements": {"summary": "The barriers were compared with published measurements on 249 pairs, whatever face was measured and with a pair's two barriers related by its measured gap, and were 0.45 eV off for electrons and 0.53 for holes (root mean square), with the largest misses on wide gaps. Their differences between two substrates under one metal beat predicting none, though for electrons only narrowly without the gaps of over 5 eV, but those between two metals on one substrate didn't: they were 0.44 eV off against 0.38, though 70% of those measured at 0.2 eV or more had the right sign. The works were compared with those of 62 pairs, mostly from liquid drops on ceramics or glass and then raised by 28% (the median by which the solid metals' calculated surface energies exceed their liquids' measured surface tensions), and were 0.76 J/m² too high on average, most of all on nitrides, SiC and diamond, and their differences were worse than predicting none (1.04 against 0.54 J/m²). The dipole is unchecked. Where two metals' barriers were calculated to differ by 0.65 eV or more, the measured difference was typically a third of that, so a ranking of metals is the calculation's, and may not hold in real contacts. The 25 electron barriers that were calculated at 0.6 eV or less, with 1.5 eV or more for holes, were 0.5 eV too low on average. About a fifth of the library was added after this comparison: most of its magnets, ordered alloys and semimetals, every crystal of over 24 atoms, and those with Pr, Nd or a noble gas. Eleven electron barriers with those metals, seven of them Cr's, were then 0.77 eV off, or 0.43 without Cr on BN, which was 2.2 eV too low. Three more were stopped unfinished.", "properties": {"electron barrier": {"bar": "missed, with an error in a change of substrate of 0.63 eV, against a bar of 0.40 and 1.31 for predicting no change", "least_change_taken_as_resolved": "0.65 eV"}, "hole barrier": {"bar": "missed, with an error in a change of substrate of 0.80 eV, against a bar of 0.40 and 1.71 for predicting no change", "least_change_taken_as_resolved": "0.8 eV"}}, "failed": {"a barrier's change between two metals on one substrate": "an error of 0.44 eV, against a bar of 0.40 and 0.38 for predicting no change", "work of separation": "an error in a change of 1.04 J/m², against a bar of 0.45 and 0.54 for predicting no change"}}, "known_limit": "Against measurements of liquid metals on crystals with a gap, this method's works of separation did worse than predicting no change. They are those of ideal, clean faces, and can be many times the measured ones, above all on diamond, SiC and nitrides. Our DFT code often warns that a k-mesh, which is shifted off Γ, lacks the crystal's symmetry. For 107 bulk crystals with that warning, the HSE06 gaps were within 0.1 eV of VASP's. Its effect on the slabs is untested.", "warnings": ["Spin–orbit coupling may close or invert SnSb₂Te₄'s gap, which these edges don't allow for, so they may be out by a few tenths of an eV.", "Nothing tests how far the two crystals would react in time, or whether this interface could be grown. Other faces, endings or oxygen contents can give very different values."], "caution": "Some of these results are doubtful; see the notes after them.", "substrate": {"formula": "SnSb2Te4", "space_group": "R-3m", "lattice_lengths_A": [4.333, 4.333, 42.31], "face": "(0001)", "cells_in_the_ending": 1, "outer_planes_before_relaxing": "Te, Sb at 1.7 Å", "on_the_relaxed_bare_face": "each element's outermost atom lies at a depth of 0.0 Å for Te, 1.7 Å for Sb and 5.5 Å for Sn", "hse06_gap_eV": 0.22, "r2scan_rvv10_gap_without_spin_orbit_coupling_eV": 0.43, "spin_orbit_coupling_included": true, "bare_ionisation_energy_eV": 4.8, "bare_electron_affinity_eV": 4.58}, "film": {"formula": "W", "space_group": "Im-3m", "lattice_lengths_A": [3.159, 3.159, 3.159], "face": "(111)", "cells_in_the_ending": 1, "outer_planes_before_relaxing": "W, W at 0.9 Å, W at 1.8 Å, W at 2.7 Å", "note": "The lattice lengths are the unstrained crystal's, and the bare levels the strained film's.", "bare_work_function_eV": 4.31}, "fit": "1 cell of W(111) on 1 of SnSb₂Te₄(0001), with [01-1] along [1-210], in 16.3 Å² and 27 atoms; the film is strained by −3.0% and −3.0% in the plane and +2.8% along its normal", "values": {"electron_barrier_eV": -0.34, "hole_barrier_eV": 0.56, "work_of_separation_J_per_m2": 1.82, "shortest_distance_across_A": 2.74, "interface_dipole_eV": 0.07}, "standard_errors": {"electron_barrier_eV": 0.34, "hole_barrier_eV": 0.34, "interface_dipole_eV": 0.34}, "definitions": {"electron_barrier_eV": "The substrate's conduction edge less the Fermi level.", "hole_barrier_eV": "The Fermi level less the substrate's valence edge.", "work_of_separation_J_per_m2": "The energy to part the interface into two relaxed slabs, with the film still strained.", "shortest_distance_across_A": "The shortest distance between an atom of the substrate and one of the film.", "interface_dipole_eV": "How far joining raises the film's levels against the substrate's, from where a common vacuum level puts them.", "standard_errors": "Rough allowances for tied endings, a field in a slab, charge in r²SCAN's bands or a semimetal's gap on the k-mesh. They aren't statistical, and leave out the method's own error."}, "search": ["the learned potential PET-MAD, with D3's dispersion, relaxed 32 placings, and has a work of separation of 2.34 J/m² for this one", "SnSb₂Te₄ ends, before relaxing and in one cell of its face, in Te, Sb at 1.7 Å"], "other_endings": [], "bonding": "shortest distance across 2.74 Å (W–Te, the film's atom first); contacts within 1.17 times their covalent radii and 0.7 Å of both atoms' shortest: W–Te 24.6 per nm² at 2.74–3.20 Å", "structure": {"cell_A": [[4.333, 0.0, 0.0], [-2.166, 3.752, 0.0], [0.0, 0.0, 51.2]], "symbols": "Te Sb Te Sn Te Sb Te Te Sb Te Sn Te Sb Te W W W W W W W W W W W W W", "substrate_atoms": 14, "positions_from_the_learned_potential_A": [[2.17, 1.25, 6.53], [0.0, 0.01, 8.2], [-0.0, 2.5, 10.18], [2.17, 1.25, 12.05], [0.0, 0.0, 13.93], [-0.0, 2.5, 15.91], [2.17, 1.25, 17.57], [0.0, 0.0, 20.64], [0.0, 2.5, 22.3], [2.17, 1.25, 24.28], [0.0, 0.0, 26.16], [-0.01, 2.5, 28.2], [2.17, 1.24, 29.96], [2.17, 3.75, 31.91], [0.0, 2.49, 44.67], [2.17, 1.24, 43.9], [2.17, 3.74, 43.05], [0.0, 2.49, 42.09], [2.17, 1.23, 41.15], [2.17, 3.74, 40.21], [0.0, 2.48, 39.27], [2.17, 1.23, 38.33], [2.17, 3.73, 37.4], [0.0, 2.48, 36.43], [2.17, 1.23, 35.53], [2.17, 3.73, 34.66], [0.0, 2.48, 33.73]], "relaxed_positions_A": [[2.17, 1.25, 6.53], [0.0, 0.01, 8.2], [-0.0, 2.5, 10.18], [2.17, 1.25, 12.05], [0.0, 0.0, 13.93], [0.0, 2.5, 15.91], [2.17, 1.25, 17.57], [0.0, 0.0, 20.64], [0.0, 2.5, 22.3], [2.17, 1.25, 24.28], [0.0, 0.0, 26.16], [0.03, 2.49, 28.12], [2.1, 1.28, 29.99], [2.27, 3.69, 32.04], [-0.02, 2.49, 44.84], [2.15, 1.24, 44.07], [2.15, 3.74, 43.22], [-0.02, 2.49, 42.26], [2.15, 1.24, 41.32], [2.15, 3.74, 40.38], [-0.02, 2.49, 39.44], [2.14, 1.24, 38.48], [2.14, 3.74, 37.56], [-0.02, 2.49, 36.58], [2.13, 1.24, 35.67], [2.14, 3.74, 34.77], [-0.04, 2.5, 33.91]], "largest_force_eV_per_A": 0.034}, "notes_on_the_results": {"warnings": ["The Fermi level has reached r²SCAN's own conduction band, whose carriers hold it back, so the barriers are less sure. The edges are read just behind the relaxed atoms.", "A negative barrier's size isn't reliable, since the edges were corrected after the charge had settled, and the k-mesh misses the band's extremum. It means that there is little or no barrier, and that the other is about the gap."]}, "run_times": ["structure search with the learned potential PET-MAD and D3 (27 atoms): 61 s on 16 vCPUs (Intel Xeon).", "r²SCAN+rVV10 potentials and edges of a bulk crystal in our DFT code (7 atoms): 6 s on 16 vCPUs (AMD EPYC).", "HSE06 band edges of a bulk crystal in our DFT code (7 atoms): 11 s on 16 vCPUs (AMD EPYC).", "r²SCAN+rVV10 relaxation of a slab in our DFT code, 3 runs (13 to 27 atoms): 21 to 138 s each on 16 vCPUs (AMD EPYC, Intel Xeon).", "r²SCAN+rVV10 single point of a slab in our DFT code, 3 runs (13 to 27 atoms): 27 to 141 s each on 16 vCPUs (AMD EPYC, Intel Xeon)."]}